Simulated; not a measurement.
{"material": "P6₃/mmc Co(0001) on Pbcn AlTaO₄(010)", "family": "metals on semiconductors and insulators", "design": {"substrate": "AlTaO4", "film": "Co", "fit": 1}, "method": "One abrupt interface between two stoichiometric slabs in vacuum, at 0 K, with the film strained to the substrate. Indices are on the axes of each space group's standard setting. Each crystal was relaxed beforehand in r²SCAN+rVV10 in VASP. The learned potential PET-MAD ranked its faces and endings, and with D3 chose the arrangement, and but for magnetic metals and some other magnets set the film's thinning and inner displacements and each slab's far face, which DFT holds as they are. r²SCAN+rVV10 in our DFT code (PAW, 480 eV, dipole correction) relaxed up to 6 Å on each side of the interface, and the same atoms of each slab alone, for up to three pairs of endings. The values are those of the pair with the highest work of separation less the cost of its two cuts, which is the potential's less what the bare slabs gain in DFT. Band edges are those of the unstrained bulk crystals in HSE06, plus any spin–orbit shift from r²SCAN in VASP, lined up by the atoms' potentials in each slab's middle, and followed to the interface along any field there.", "check_against_measurements": {"summary": "The barriers were compared with published measurements on 249 pairs, whatever face was measured and with a pair's two barriers related by its measured gap, and were 0.45 eV off for electrons and 0.53 for holes (root mean square), with the largest misses on wide gaps. Their differences between two substrates under one metal beat predicting none, though for electrons only narrowly without the gaps of over 5 eV, but those between two metals on one substrate didn't: they were 0.44 eV off against 0.38, though 70% of those measured at 0.2 eV or more had the right sign. The works were compared with those of 62 pairs, mostly from liquid drops on ceramics or glass and then raised by 28% (the median by which the solid metals' calculated surface energies exceed their liquids' measured surface tensions), and were 0.76 J/m² too high on average, most of all on nitrides, SiC and diamond, and their differences were worse than predicting none (1.04 against 0.54 J/m²). The dipole is unchecked. Where two metals' barriers were calculated to differ by 0.65 eV or more, the measured difference was typically a third of that, so a ranking of metals is the calculation's, and may not hold in real contacts. The 25 electron barriers that were calculated at 0.6 eV or less, with 1.5 eV or more for holes, were 0.5 eV too low on average. About a fifth of the library was added after this comparison: most of its magnets, ordered alloys and semimetals, every crystal of over 24 atoms, and those with Pr, Nd or a noble gas. Eleven electron barriers with those metals, seven of them Cr's, were then 0.77 eV off, or 0.43 without Cr on BN, which was 2.2 eV too low. Three more were stopped unfinished.", "properties": {"electron barrier": {"bar": "missed, with an error in a change of substrate of 0.63 eV, against a bar of 0.40 and 1.31 for predicting no change", "least_change_taken_as_resolved": "0.65 eV"}, "hole barrier": {"bar": "missed, with an error in a change of substrate of 0.80 eV, against a bar of 0.40 and 1.71 for predicting no change", "least_change_taken_as_resolved": "0.8 eV"}}, "failed": {"a barrier's change between two metals on one substrate": "an error of 0.44 eV, against a bar of 0.40 and 0.38 for predicting no change", "work of separation": "an error in a change of 1.04 J/m², against a bar of 0.45 and 0.54 for predicting no change"}}, "known_limit": "Against measurements of liquid metals on crystals with a gap, this method's works of separation did worse than predicting no change. They are those of ideal, clean faces, and can be many times the measured ones, above all on diamond, SiC and nitrides.", "warnings": ["Nothing tests how far the two crystals would react in time, or whether this interface could be grown. Other faces, endings or oxygen contents can give very different values."], "substrate": {"formula": "AlTaO4", "space_group": "Pbcn", "lattice_lengths_A": [4.462, 11.259, 4.749], "face": "(010)", "cells_in_the_ending": 1, "outer_planes_before_relaxing": "AlO₂, TaO₂ at 1.4 Å, TaO₂ at 2.9 Å", "on_the_relaxed_bare_face": "each element's outermost atom lies at a depth of 0.0 Å for O, 0.4 Å for Al and 1.2 Å for Ta", "hse06_gap_eV": 4.98, "r2scan_rvv10_gap_without_spin_orbit_coupling_eV": 3.94, "spin_orbit_coupling_included": true, "bare_ionisation_energy_eV": 7.74, "bare_electron_affinity_eV": 2.76}, "film": {"formula": "Co", "space_group": "P6_3/mmc", "lattice_lengths_A": [2.466, 2.466, 4.003], "face": "(0001)", "cells_in_the_ending": 1, "outer_planes_before_relaxing": "Co, Co at 2.0 Å", "note": "The lattice lengths are the unstrained crystal's, and the bare levels the strained film's.", "bare_work_function_eV": 5.04}, "fit": "4 cells of Co(0001) on 1 of AlTaO₄(010), with [1-100] along [100], in 21.2 Å² and 72 atoms; the film is strained by +4.5% and −3.7% in the plane and −0.4% along its normal", "values": {"electron_barrier_eV": 1.27, "hole_barrier_eV": 3.71, "work_of_separation_J_per_m2": 1.37, "shortest_distance_across_A": 2.03, "interface_dipole_eV": 1.02}, "standard_errors": {}, "definitions": {"electron_barrier_eV": "The substrate's conduction edge less the Fermi level.", "hole_barrier_eV": "The Fermi level less the substrate's valence edge.", "work_of_separation_J_per_m2": "The energy to part the interface into two relaxed slabs, with the film still strained.", "shortest_distance_across_A": "The shortest distance between an atom of the substrate and one of the film.", "interface_dipole_eV": "How far joining raises the film's levels against the substrate's, from where a common vacuum level puts them."}, "search": ["the learned potential PET-MAD, with D3's dispersion, relaxed 32 placings, and has a work of separation of 1.85 J/m² for this one", "AlTaO₄ ends, before relaxing and in one cell of its face, in AlO₂, TaO₂ at 1.4 Å, TaO₂ at 2.9 Å", "Co ends, before relaxing and in one cell of its face, in Co, Co at 2.0 Å", "the potential has no spin, and was given Ni in place of Co", "in the search, ferromagnetic Co kept its bulk's structure throughout"], "other_endings": [], "bonding": "shortest distance across 2.03 Å (Co–O, the film's atom first); contacts within 1.17 times their covalent radii and 0.7 Å of both atoms' shortest: Co–O 9.4 per nm² at 2.03–2.05 Å, Co–Al 9.4 per nm² at 2.71–2.73 Å", "structure": {"cell_A": [[4.462, 0.0, 0.0], [0.0, 4.749, 0.0], [0.0, 0.0, 48.0]], "symbols": "O O Al Ta O O O O Ta Al O O O O Al Ta O O O O Ta Al O O O O Al Ta O O O O Ta Al O O O O Al Ta O O O O Ta Al O O Co Co Co Co Co Co Co Co Co Co Co Co Co Co Co Co Co Co Co Co Co Co Co Co", "substrate_atoms": 48, "positions_from_the_learned_potential_A": [[1.18, 4.62, 7.37], [3.28, 2.5, 7.37], [0.0, 1.19, 7.73], [2.23, 3.56, 8.55], [0.96, 2.09, 8.91], [3.5, 0.29, 8.91], [1.24, 4.4, 10.29], [3.22, 2.72, 10.29], [4.46, 1.19, 10.59], [2.23, 3.56, 11.66], [1.19, 2.02, 11.8], [3.27, 0.36, 11.8], [3.27, 2.74, 13.07], [1.19, 4.39, 13.07], [2.23, 1.19, 13.16], [0.0, 3.56, 14.33], [3.24, 0.39, 14.54], [1.22, 1.99, 14.54], [3.45, 2.76, 15.95], [1.01, 4.36, 15.95], [2.23, 1.19, 16.17], [0.0, 3.56, 17.33], [3.42, 0.36, 17.42], [1.04, 2.01, 17.42], [1.04, 4.39, 18.7], [3.42, 2.74, 18.7], [0.0, 1.19, 18.79], [2.23, 3.56, 19.96], [1.01, 1.99, 20.17], [3.45, 0.39, 20.17], [1.22, 4.36, 21.58], [3.24, 2.76, 21.58], [0.0, 1.19, 21.8], [2.23, 3.56, 22.96], [1.19, 2.01, 23.05], [3.27, 0.36, 23.05], [3.27, 2.74, 24.35], [1.19, 4.38, 24.35], [2.23, 1.19, 24.41], [0.0, 3.56, 25.57], [3.23, 0.38, 25.81], [1.23, 2.0, 25.81], [3.5, 2.72, 27.24], [0.97, 4.4, 27.24], [2.23, 1.19, 27.43], [0.0, 3.56, 28.54], [3.29, 0.26, 28.73], [1.18, 2.12, 28.73], [4.1, 4.17, 40.63], [3.35, 0.61, 38.64], [4.1, 4.17, 36.65], [3.35, 0.61, 34.65], [4.1, 4.17, 32.66], [3.35, 0.61, 30.67], [4.1, 1.8, 40.63], [3.35, 2.99, 38.64], [4.1, 1.8, 36.65], [3.35, 2.99, 34.65], [4.1, 1.8, 32.66], [3.35, 2.99, 30.67], [1.86, 0.61, 40.63], [1.12, 1.8, 38.64], [1.86, 0.61, 36.65], [1.12, 1.8, 34.65], [1.86, 0.61, 32.66], [1.12, 1.8, 30.67], [1.86, 2.99, 40.63], [1.12, 4.17, 38.64], [1.86, 2.99, 36.65], [1.12, 4.17, 34.65], [1.86, 2.99, 32.66], [1.12, 4.17, 30.67]], "relaxed_positions_A": [[1.18, 4.62, 7.37], [3.28, 2.5, 7.37], [0.0, 1.19, 7.73], [2.23, 3.56, 8.55], [0.96, 2.09, 8.91], [3.5, 0.29, 8.91], [1.24, 4.4, 10.29], [3.22, 2.72, 10.29], [4.46, 1.19, 10.59], [2.23, 3.56, 11.66], [1.19, 2.02, 11.8], [3.27, 0.36, 11.8], [3.27, 2.74, 13.07], [1.19, 4.39, 13.07], [2.23, 1.19, 13.16], [0.0, 3.56, 14.33], [3.24, 0.39, 14.54], [1.22, 1.99, 14.54], [3.45, 2.76, 15.95], [1.01, 4.36, 15.95], [2.23, 1.19, 16.17], [0.0, 3.56, 17.33], [3.42, 0.36, 17.42], [1.04, 2.01, 17.42], [1.04, 4.39, 18.7], [3.42, 2.74, 18.7], [0.0, 1.19, 18.79], [2.23, 3.56, 19.96], [1.01, 1.99, 20.17], [3.45, 0.39, 20.17], [1.22, 4.36, 21.58], [3.24, 2.76, 21.58], [0.0, 1.19, 21.8], [2.23, 3.56, 22.96], [1.19, 2.01, 23.05], [3.27, 0.36, 23.05], [3.27, 2.74, 24.33], [1.18, 4.38, 24.33], [2.23, 1.19, 24.42], [-0.01, 3.57, 25.57], [3.23, 0.37, 25.78], [1.22, 2.0, 25.78], [3.49, 2.71, 27.22], [0.94, 4.4, 27.23], [2.21, 1.19, 27.42], [-0.02, 3.55, 28.54], [3.26, 0.22, 28.65], [1.17, 2.15, 28.67], [4.14, 4.19, 40.76], [3.4, 0.63, 38.77], [4.14, 4.19, 36.77], [3.31, 0.63, 34.81], [4.16, 4.19, 32.8], [3.36, 0.55, 30.65], [4.14, 1.81, 40.76], [3.4, 3.0, 38.77], [4.14, 1.81, 36.77], [3.32, 2.99, 34.79], [4.23, 1.77, 32.73], [3.33, 2.95, 30.94], [1.91, 0.63, 40.76], [1.16, 1.81, 38.77], [1.91, 0.63, 36.77], [1.08, 1.81, 34.81], [2.01, 0.65, 32.71], [1.13, 1.86, 30.7], [1.91, 3.0, 40.76], [1.16, 4.19, 38.77], [1.91, 3.0, 36.77], [1.09, 4.2, 34.78], [1.92, 2.98, 32.82], [1.1, 4.2, 30.95]], "largest_force_eV_per_A": 0.07}, "run_times": ["structure search with the learned potential PET-MAD and D3 (72 atoms): 144 s on 16 vCPUs (Intel Xeon).", "r²SCAN+rVV10 potentials and edges of a bulk crystal in our DFT code (24 atoms): 7 s on 16 vCPUs (AMD EPYC).", "HSE06 band edges of a bulk crystal in our DFT code (24 atoms): 12 s on 60 vCPUs (AMD EPYC).", "r²SCAN+rVV10 relaxation of a slab in our DFT code, 3 runs (24 to 72 atoms): 32 to 483 s each on 16 vCPUs (AMD EPYC).", "r²SCAN+rVV10 single point of a slab in our DFT code, 3 runs (24 to 72 atoms): 27 to 279 s each on 16 vCPUs (AMD EPYC)."]}